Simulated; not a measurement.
{"formula": "FrK2TaTe4", "space_group": "I-42m", "property": "band gap", "method": {"name": "HSE06, without phonons or spin–orbit coupling, but for the values that name the coupling", "program": "dft", "known_error": "In our tests on 150 semiconductors to which it gave 1 to 4 eV, HSE06 missed the measured gap by 0.3 eV on average, and was up to about 1 eV too narrow in ionic ones."}, "notes": ["The change that spin–orbit coupling makes to the gap is from HSE06 made self-consistent with it.", "In our tests on 16 gaps under 4 eV, HSE06 with the coupling was 0.2 eV narrower than measured on average, and it can be 1 eV narrower in an ionic crystal.", "Coordinates of k are in the reciprocal axes of the conventional cell.", "The remaining notes are on the crystal's structure and ground state.", "Nearly all the compounds of Fr from which the hull is built are copies of like elements' compounds, so a missing competing phase is likelier than usual."], "values": {"band_gap_eV": 1.91, "gap_type": "direct", "valence_top_at": "zone-boundary point k = (0, 0, 1)", "conduction_bottom_at": "zone-boundary point k = (0, 0, 1)", "least_direct_gap_eV": 1.91, "band_gap_with_spin_orbit_eV": 1.79, "least_direct_gap_with_spin_orbit_eV": 1.79}, "structure": {"cell": {"a": 8.48, "c": 9.287}, "sites": [["Fr", "2a", 0, 0, 0], ["K", "4c", 0, 0.5, 0], ["Ta", "2b", 0, 0, 0.5], ["Te", "8i", 0.1791, 0.1791, 0.3378]], "relaxed_in": "r²SCAN+rVV10", "starting_structure": "a guess, made by putting other elements into another crystal's structure, with its cell estimated from like compounds, by learned potentials and a fit to DFT's volumes"}, "ground_state": {"method": "r²SCAN+rVV10", "program": "dft", "energy_above_hull_meV_per_atom": 15, "band_gap_eV": 1.48, "band_gap_with_spin_orbit_eV": 1.38, "magnetic_order": "none"}, "run_times": {"this_property": ["HSE06 single point with band energies (8 atoms, 75 k-points, bands at 3 k-points): 30 s on 32 vCPUs (AMD EPYC).", "HSE06 single point (8 atoms, 16 k-points): 10 s on 16 vCPUs (Intel Xeon).", "HSE06+SOC single point (8 atoms, 16 k-points): 3.6 min on 32 vCPUs (Intel Xeon).", "Together these used 2.2 vCPU-hours."]}}